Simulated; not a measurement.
{"formula": "Fr2TlCuF6", "space_group": "Fm-3m", "property": "band gap", "method": {"name": "HSE06, without phonons or spin–orbit coupling, but for the values that name the coupling", "program": "dft", "known_error": "In our tests on 44 magnetic insulators of 3d metals, HSE06 missed the measured gap, mostly an edge of absorption, by 0.7 eV on average, and was usually too wide."}, "notes": ["Whether the gap is direct is judged in the zone of the magnetic cell, which is twice as large as the crystal's primitive cell and folds its bands.", "That is with the moments along c, and is only an estimate, since a magnet's band edges may be other states in the two methods.", "The remaining notes are on the crystal's structure and ground state.", "Nearly all the compounds of Fr from which the hull is built are copies of like elements' compounds, so a missing competing phase is likelier than usual.", "r²SCAN can choose the wrong magnetic order, or give one to a crystal that really has none."], "values": {"band_gap_eV": 2.03, "gap_type": "direct", "least_direct_gap_eV": 2.03, "band_gap_with_spin_orbit_eV": 2.0}, "structure": {"cell": {"a": 9.133}, "sites": [["Fr", "8c", 0.25, 0.25, 0.25], ["Tl", "4a", 0, 0, 0], ["Cu", "4b", 0.5, 0.5, 0.5], ["F", "24e", 0.2898, 0, 0]], "relaxed_in": "r²SCAN", "starting_structure": "a guess, made by putting other elements into another crystal's structure, with its cell estimated from like compounds, by learned potentials and a fit to DFT's volumes"}, "ground_state": {"method": "r²SCAN", "program": "dft", "energy_above_hull_meV_per_atom": 27, "band_gap_eV": 1.02, "band_gap_with_spin_orbit_eV": 0.99, "magnetic_order": "antiferromagnetic"}, "notes_on_the_results": {"notes": ["The gap with spin–orbit coupling is HSE06's, less the 0.03 eV that the coupling takes from the gap in r²SCAN on this structure."]}, "run_times": {"this_property": ["HSE06 single point with band energies (20 atoms, 16 k-points, bands at 2 k-points, spin-polarised): 30 s on 32 vCPUs (Intel Xeon)."]}}